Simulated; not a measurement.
{"material": "RhTe", "structure_type": "space group P6_3/mmc", "space_group": "P6_3/mmc (194)", "method": "Plane-wave PAW DFT, on a perfect, fully ordered crystal. r²SCAN, PBEsol and RPBE each relaxed it at 0 K within its space group, and searched its primitive cell for a lower electronic or magnetic state. Each keeps its own lattice. The main method is r²SCAN, whose lattice and moments any further method takes, with no such search. Spin–orbit coupling is left out unless it's named. The values are thermal means at 295 K over the interpolated bands' Fermi surface, of both spins. ρλ is the resistivity times the mean free path if every state has the same path, and at equal specularity and reflection a lower one usually means that walls and grain boundaries cost less. Its mean is that of the mean conductivity. The ballistic conductance is per area of the named plane. Sheets are counted in the double-zone scheme where the space group sticks bands together. A separate HSE06 run did search for a lower state, and the doubts give its result. These values have no lab check of their own.", "conventional_cell_by_method": {"r²SCAN": {"a_A": 4.0216, "c_A": 5.7077}, "PBEsol": {"a_A": 4.0086, "c_A": 5.6022}, "RPBE": {"a_A": 4.0894, "c_A": 5.7401}}, "primitive_cell_in_r²SCAN": {"vectors_A": [[4.0216, 0.0, 0.0], [-2.0108, 3.4828, 0.0], [0.0, 0.0, 5.7077]], "fractional_sites": [["Rh", 0.0, 0.0, 0.0], ["Rh", 0.0, 0.0, 0.5], ["Te", 0.3333, 0.6667, 0.25], ["Te", 0.6667, 0.3333, 0.75]]}, "by_method": {"r²SCAN": {"rho_lambda_1e-16_ohm_m2": {"along a": 12.3, "along c": 7.86, "mean": 10.4}, "ballistic_conductance_1e15_S_m2": {"(0001)": 0.902, "(10-10)": 0.654, "(11-20)": 0.669, "(10-11)": 0.708, "mean over all planes": 0.725}, "area_of_both_spins_per_A2": 29.5, "mean_speed_1e5_m_s": 6.93, "states_per_eV_and_atom": 0.587}, "PBEsol": {"rho_lambda_1e-16_ohm_m2": {"along a": 11.2, "along c": 7.77, "mean": 9.77}, "ballistic_conductance_1e15_S_m2": {"(0001)": 0.934, "(10-10)": 0.707, "(11-20)": 0.722, "(10-11)": 0.754, "mean over all planes": 0.768}, "area_of_both_spins_per_A2": 31.3, "mean_speed_1e5_m_s": 7.03, "states_per_eV_and_atom": 0.577}, "RPBE": {"rho_lambda_1e-16_ohm_m2": {"along a": 11.5, "along c": 7.87, "mean": 9.96}, "ballistic_conductance_1e15_S_m2": {"(0001)": 0.919, "(10-10)": 0.69, "(11-20)": 0.705, "(10-11)": 0.739, "mean over all planes": 0.753}, "area_of_both_spins_per_A2": 30.7, "mean_speed_1e5_m_s": 6.64, "states_per_eV_and_atom": 0.638}, "r²SCAN with spin–orbit coupling": {"rho_lambda_1e-16_ohm_m2": {"along a": 12.7, "along c": 8.63, "mean": 11.0}, "ballistic_conductance_1e15_S_m2": {"(0001)": 0.835, "(10-10)": 0.626, "(11-20)": 0.641, "(10-11)": 0.672, "mean over all planes": 0.685}, "area_of_both_spins_per_A2": 27.9, "mean_speed_1e5_m_s": 6.42, "states_per_eV_and_atom": 0.608}, "LAK": {"rho_lambda_1e-16_ohm_m2": {"along a": 12.9, "along c": 7.77, "mean": 10.6}, "ballistic_conductance_1e15_S_m2": {"(0001)": 0.902, "(10-10)": 0.627, "(11-20)": 0.642, "(10-11)": 0.69, "mean over all planes": 0.708}, "area_of_both_spins_per_A2": 28.9, "mean_speed_1e5_m_s": 6.82, "states_per_eV_and_atom": 0.599}, "TASK": {"rho_lambda_1e-16_ohm_m2": {"along a": 12.3, "along c": 7.88, "mean": 10.4}, "ballistic_conductance_1e15_S_m2": {"(0001)": 0.9, "(10-10)": 0.652, "(11-20)": 0.667, "(10-11)": 0.705, "mean over all planes": 0.723}, "area_of_both_spins_per_A2": 29.5, "mean_speed_1e5_m_s": 7.24, "states_per_eV_and_atom": 0.561}, "HSE06": {"rho_lambda_1e-16_ohm_m2": {"along a": 14.8, "along c": 7.61, "mean": 11.3}, "ballistic_conductance_1e15_S_m2": {"(0001)": 0.893, "(10-10)": 0.56, "(11-20)": 0.577, "(10-11)": 0.646, "mean over all planes": 0.666}, "area_of_both_spins_per_A2": 27.1, "mean_speed_1e5_m_s": 8.0, "states_per_eV_and_atom": 0.494}}, "mean_rho_lambda": {"range_across_methods_as_percent_of_their_mean": 14.0, "over_copper's_in_the_same_functional": {"r²SCAN": 1.58, "PBEsol": 1.5, "RPBE": 1.44, "r²SCAN with spin–orbit coupling": 1.66, "LAK": 1.61, "TASK": 1.58, "HSE06": 1.71}}, "sheets_in_r²SCAN_at_0_K_with_at_least_1_percent_of_the_area": [{"copies": 1, "form": "open", "percent_of_the_area": 86.0, "mean_speed_1e5_m_s": 7.34}, {"copies": 3, "form": "closed, around electrons", "percent_of_the_area": 12.0, "mean_speed_1e5_m_s": 3.91}, {"copies": 2, "form": "closed, around electrons", "percent_of_the_area": 2.3, "mean_speed_1e5_m_s": 6.14}], "percent_of_the_projected_states_within_0.1_eV_of_the_Fermi_level_in_r²SCAN": {"Rh s": 2, "Rh p": 2, "Rh d": 61, "Te s": 6, "Te p": 29, "Te d": 1}, "notes_on_the_results": {"doubts": ["In HSE06 the program warned of a possible lower state, with a gap or unpaired spins, though true metals can get that warning too. A search of the primitive cell found none."]}, "run_times": ["r²SCAN relaxation of the crystal, with a search for lower electronic states, in the DFT code (4 atoms): 59 s on 32 vCPUs (AMD EPYC 9755).", "PBEsol relaxation of the crystal, with a search for lower electronic states, in the DFT code (4 atoms): 25 s on 32 vCPUs (AMD EPYC).", "RPBE relaxation of the crystal, with a search for lower electronic states, in the DFT code (4 atoms): 46 s on 32 vCPUs (Intel Xeon).", "r²SCAN Fermi surface, in the DFT code (4 atoms): 14 s on 16 vCPUs (AMD EPYC).", "PBEsol Fermi surface, in the DFT code (4 atoms): 12 s on 16 vCPUs (AMD EPYC).", "RPBE Fermi surface, in the DFT code (4 atoms): 13 s on 16 vCPUs (Intel Xeon).", "r²SCAN with spin–orbit coupling Fermi surface, in the DFT code (4 atoms): 27 s on 16 vCPUs (Intel Xeon 6975P-C).", "LAK Fermi surface, in the DFT code (4 atoms): 10 s on 16 vCPUs (AMD EPYC).", "TASK Fermi surface, in the DFT code (4 atoms): 7 s on 16 vCPUs (AMD EPYC).", "HSE06 Fermi surface, in the DFT code (4 atoms): 30 s on 16 vCPUs (Intel Xeon).", "HSE06 Fermi surface after a search for lower electronic states, in the DFT code (4 atoms): 171 s on 16 vCPUs (Intel Xeon 6975P-C)."]}